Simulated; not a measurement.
{"series": "added HF, on fluorinated α-Al₂O₃(0001), with 15.3 bridging F per nm²", "what_changes": "the coverage", "about": "These values are gathered from the members' own records, and the series may have further members that aren't given here. A pair of members is compared in the methods that have both. The methods disagree on it if two put it in opposite orders, each by more than any stated margin, and it's otherwise too close to tell if one is within that margin. Signs are counted likewise. A percentage is null where the mean size is within the margin. Agreement between methods doesn't show that they're right.", "quantities": [{"quantity": "the mean energy of HF(g) → HF(surface, split or whole), in eV", "methods_and_checks": ["r²SCAN+rVV10, on the lowest structures that a search on learned potentials and DFT's relaxations found. A mean or a change counts from the starting surface. RPBE, rev-vdW-DF2 and HSE06 are single points on the r²SCAN+rVV10 structures and lattice, and of those only rev-vdW-DF2 has dispersion. The cell keeps the untreated lattice, so a modified layer can be strained. Energies have no zero-point, thermal or spin–orbit terms, and none is a barrier. These values haven't been checked against measurements."], "members": [{"member": "0.7 per nm², or 1/7 for each (1×1) cell of the unreconstructed face", "note": "The added atoms lie on the surface, and break none of its back bonds. Still whole: 1 of the 1 HF.", "r²SCAN+rVV10": -0.16, "RPBE": 0.04, "rev-vdW-DF2": -0.12, "HSE06": -0.05}, {"member": "1.5 per nm², or 2/7 for each (1×1) cell of the unreconstructed face", "note": "Back bonds broken in the cell: 5. Added atoms that lie beneath a neighbour, other than H on N, O or a halogen: 1. Atoms other than H, N, O, S and halogens that lie over 1.2 Å from the starting places that they best match: 1 Al (up to 1.8 Å; 1 lifted by over 1.5 Å, and at most 1.8). Still whole: 0 of the 2 HF. Formed, and still on the surface: 1 H₂O (1 bonded to an atom of the surface).", "r²SCAN+rVV10": -0.56, "RPBE": -0.37, "rev-vdW-DF2": -0.5, "HSE06": -0.39}, {"member": "2.9 per nm², or 4/7 for each (1×1) cell of the unreconstructed face", "note": "Back bonds broken in the cell: 7. Added atoms that lie beneath a neighbour, other than H on N, O or a halogen: 0. Atoms other than H, N, O, S and halogens that lie over 1.2 Å from the starting places that they best match: 2 Al (up to 2.4 Å; 2 lifted by over 1.5 Å, and at most 2.4). Still whole: 0 of the 4 HF. Formed, and still on the surface: 1 H₂O (1 bonded to an atom of the surface).", "r²SCAN+rVV10": -0.74, "RPBE": -0.5, "rev-vdW-DF2": -0.66, "HSE06": -0.57}, {"member": "4.4 per nm², or 6/7 for each (1×1) cell of the unreconstructed face", "note": "Back bonds broken in the cell: 11. Added atoms that lie beneath a neighbour, other than H on N, O or a halogen: 0. Atoms other than H, N, O, S and halogens that lie over 1.2 Å from the starting places that they best match: 3 Al (up to 2.6 Å; 3 lifted by over 1.5 Å, and at most 2.6). Still whole: 0 of the 6 HF. New bonds among the surface's own atoms: 1 Al–O. Formed, and still on the surface: 1 H₂O (1 bonded to an atom of the surface).", "r²SCAN+rVV10": -0.82, "RPBE": -0.54, "rev-vdW-DF2": -0.72, "HSE06": -0.64}, {"member": "5.8 per nm², or 8/7 for each (1×1) cell of the unreconstructed face", "note": "Back bonds broken in the cell: 11. Added atoms that lie beneath a neighbour, other than H on N, O or a halogen: 0. Atoms other than H, N, O, S and halogens that lie over 1.2 Å from the starting places that they best match: 3 Al (up to 2.5 Å; 3 lifted by over 1.5 Å, and at most 2.5). Still whole: 2 of the 8 HF. Formed, and still on the surface: 1 H₃O⁺.", "r²SCAN+rVV10": -0.82, "RPBE": -0.5, "rev-vdW-DF2": -0.72, "HSE06": -0.63}], "agreement": {"margin": 0.03, "all methods": {"on_each_member's_sign": {"agree": 4, "disagree": 1}, "on_each_pair's_order": {"agree": 8, "disagree": 0, "too_close_to_tell": 2}}, "RPBE against r²SCAN+rVV10": {"on_each_member's_sign": {"agree": 4, "disagree": 1}, "on_each_pair's_order": {"agree": 8, "disagree": 0, "too_close_to_tell": 2}, "mean_difference": 0.246, "mean_absolute_difference_as_percent_of_the_mean_size": 39.7, "mean_absolute_difference_in_changes_between_members_as_percent_of_their_mean_size": 21.5}, "rev-vdW-DF2 against r²SCAN+rVV10": {"on_each_member's_sign": {"agree": 5, "disagree": 0}, "on_each_pair's_order": {"agree": 9, "disagree": 0, "too_close_to_tell": 1}, "mean_difference": 0.076, "mean_absolute_difference_as_percent_of_the_mean_size": 12.3, "mean_absolute_difference_in_changes_between_members_as_percent_of_their_mean_size": 10.1}, "HSE06 against r²SCAN+rVV10": {"on_each_member's_sign": {"agree": 5, "disagree": 0}, "on_each_pair's_order": {"agree": 9, "disagree": 0, "too_close_to_tell": 1}, "mean_difference": 0.164, "mean_absolute_difference_as_percent_of_the_mean_size": 26.5, "mean_absolute_difference_in_changes_between_members_as_percent_of_their_mean_size": 10.8}}}, {"quantity": "the rise of the vacuum level over the slab's inside, in eV", "methods_and_checks": [{"for": ["0.7 per nm², or 1/7 for each (1×1) cell of the unreconstructed face"], "about": "r²SCAN+rVV10, on the lowest structures that a search on learned potentials and DFT's relaxations found. A mean or a change counts from the starting surface. RPBE, rev-vdW-DF2 and HSE06 are single points on the r²SCAN+rVV10 structures and lattice, and of those only rev-vdW-DF2 has dispersion. The cell keeps the untreated lattice, so a modified layer can be strained. Energies have no zero-point, thermal or spin–orbit terms, and none is a barrier. These values haven't been checked against measurements."}, {"for": ["1.5 per nm², or 2/7 for each (1×1) cell of the unreconstructed face", "2.9 per nm², or 4/7 for each (1×1) cell of the unreconstructed face", "4.4 per nm², or 6/7 for each (1×1) cell of the unreconstructed face", "5.8 per nm², or 8/7 for each (1×1) cell of the unreconstructed face"], "about": "r²SCAN+rVV10, on the lowest structures that a search on learned potentials and DFT's relaxations found. A mean or a change counts from the starting surface. RPBE, rev-vdW-DF2 and HSE06 are single points on the r²SCAN+rVV10 structures and lattice, and of those only rev-vdW-DF2 has dispersion. The cell keeps the untreated lattice, so a modified layer can be strained. Energies have no zero-point, thermal or spin–orbit terms, and none is a barrier. These values haven't been checked against measurements. A rebuilt layer's shift of levels depends on the structure that its search ended in, which all the methods share. In 76 such layers a second search moved it by a mean 22% (0.24 eV) in r²SCAN+rVV10, and by up to 2 eV, with a change of sign. It moved 78 plain overlayers' shifts by a mean 4%, and seven of those by 0.05 to 0.5 eV."}], "members": [{"member": "0.7 per nm², or 1/7 for each (1×1) cell of the unreconstructed face", "r²SCAN+rVV10": 0.44, "RPBE": 0.43, "rev-vdW-DF2": 0.44, "HSE06": 0.45}, {"member": "1.5 per nm², or 2/7 for each (1×1) cell of the unreconstructed face", "r²SCAN+rVV10": -0.71, "RPBE": -0.69, "rev-vdW-DF2": -0.69, "HSE06": -0.72}, {"member": "2.9 per nm², or 4/7 for each (1×1) cell of the unreconstructed face", "r²SCAN+rVV10": -0.09, "RPBE": -0.08, "rev-vdW-DF2": -0.09, "HSE06": -0.1}, {"member": "4.4 per nm², or 6/7 for each (1×1) cell of the unreconstructed face", "r²SCAN+rVV10": 0.2, "RPBE": 0.21, "rev-vdW-DF2": 0.19, "HSE06": 0.19}, {"member": "5.8 per nm², or 8/7 for each (1×1) cell of the unreconstructed face", "r²SCAN+rVV10": -0.92, "RPBE": -0.89, "rev-vdW-DF2": -0.89, "HSE06": -0.94}], "agreement": {"margin": 0.03, "all methods": {"on_each_member's_sign": {"agree": 5, "disagree": 0}, "on_each_pair's_order": {"agree": 10, "disagree": 0}}, "RPBE against r²SCAN+rVV10": {"on_each_member's_sign": {"agree": 5, "disagree": 0}, "on_each_pair's_order": {"agree": 10, "disagree": 0}, "mean_difference": 0.012, "mean_absolute_difference_as_percent_of_the_mean_size": 3.4, "mean_absolute_difference_in_changes_between_members_as_percent_of_their_mean_size": 2.5}, "rev-vdW-DF2 against r²SCAN+rVV10": {"on_each_member's_sign": {"agree": 5, "disagree": 0}, "on_each_pair's_order": {"agree": 10, "disagree": 0}, "mean_difference": 0.008, "mean_absolute_difference_as_percent_of_the_mean_size": 2.5, "mean_absolute_difference_in_changes_between_members_as_percent_of_their_mean_size": 2.8}, "HSE06 against r²SCAN+rVV10": {"on_each_member's_sign": {"agree": 5, "disagree": 0}, "on_each_pair's_order": {"agree": 10, "disagree": 0}, "mean_difference": -0.008, "mean_absolute_difference_as_percent_of_the_mean_size": 2.5, "mean_absolute_difference_in_changes_between_members_as_percent_of_their_mean_size": 1.7}}}, {"quantity": "the energy to take off AlF₃(g), in eV", "methods_and_checks": ["r²SCAN+rVV10. Each value is one local removal from the lowest structure that a search found, with ligands from within 5 Å. What stays behind was only relaxed, so a value is an upper bound, and can jump by several eV between members with the atom that was within reach and how well its hole heals. All the methods share those structures, so their agreement doesn't make such a jump a trend in etching. None has been checked against a measurement. RPBE, rev-vdW-DF2 and HSE06 are single points on the r²SCAN+rVV10 structures and lattice, and of those only rev-vdW-DF2 has dispersion. The cell keeps the untreated lattice, so a modified layer can be strained. Energies have no zero-point, thermal or spin–orbit terms, and none is a barrier."], "members": [{"member": "0.7 per nm², or 1/7 for each (1×1) cell of the unreconstructed face", "note": "Bonds cut: 3 Al–O, 3 Al–F and 1 F–H. It had 3 of its 3 ligands, but by the net change it left 1 of those behind, and took 1 from other atoms.", "r²SCAN+rVV10": 3.78, "RPBE": 1.9, "rev-vdW-DF2": 3.09, "HSE06": 2.98}, {"member": "1.5 per nm², or 2/7 for each (1×1) cell of the unreconstructed face", "note": "Bonds cut: 3 Al–F and 1 Al–O. It had 3 of its 3 ligands already.", "r²SCAN+rVV10": 3.23, "RPBE": 1.79, "rev-vdW-DF2": 2.69, "HSE06": 2.55}, {"member": "2.9 per nm², or 4/7 for each (1×1) cell of the unreconstructed face", "note": "Bonds cut: 4 Al–F and 1 Al–O. It had 3 of its 3 ligands already. With the rest in its lowest known form it would be 3.18 eV in r²SCAN+rVV10.", "r²SCAN+rVV10": 3.72, "RPBE": 2.1, "rev-vdW-DF2": 3.11, "HSE06": 2.93}, {"member": "4.4 per nm², or 6/7 for each (1×1) cell of the unreconstructed face", "note": "Bonds cut: 4 Al–F and 1 Al–O. It had 3 of its 3 ligands already.", "r²SCAN+rVV10": 3.28, "RPBE": 1.78, "rev-vdW-DF2": 2.67, "HSE06": 2.58}, {"member": "5.8 per nm², or 8/7 for each (1×1) cell of the unreconstructed face", "note": "Bonds cut: 4 Al–F and 1 F–H. It had 3 of its 3 ligands already. With the rest in its lowest known form it would be 4.11 eV in r²SCAN+rVV10.", "r²SCAN+rVV10": 4.35, "RPBE": 2.58, "rev-vdW-DF2": 3.68, "HSE06": 3.55}], "agreement": {"margin": 0.03, "all methods": {"on_each_member's_sign": {"agree": 5, "disagree": 0}, "on_each_pair's_order": {"agree": 8, "disagree": 1, "too_close_to_tell": 1}}, "RPBE against r²SCAN+rVV10": {"on_each_member's_sign": {"agree": 5, "disagree": 0}, "on_each_pair's_order": {"agree": 8, "disagree": 1, "too_close_to_tell": 1}, "mean_difference": -1.64, "mean_absolute_difference_as_percent_of_the_mean_size": 44.7, "mean_absolute_difference_in_changes_between_members_as_percent_of_their_mean_size": 42.0}, "rev-vdW-DF2 against r²SCAN+rVV10": {"on_each_member's_sign": {"agree": 5, "disagree": 0}, "on_each_pair's_order": {"agree": 8, "disagree": 0, "too_close_to_tell": 2}, "mean_difference": -0.624, "mean_absolute_difference_as_percent_of_the_mean_size": 17.0, "mean_absolute_difference_in_changes_between_members_as_percent_of_their_mean_size": 13.1}, "HSE06 against r²SCAN+rVV10": {"on_each_member's_sign": {"agree": 5, "disagree": 0}, "on_each_pair's_order": {"agree": 9, "disagree": 0, "too_close_to_tell": 1}, "mean_difference": -0.754, "mean_absolute_difference_as_percent_of_the_mean_size": 20.5, "mean_absolute_difference_in_changes_between_members_as_percent_of_their_mean_size": 12.4}}}, {"quantity": "the energy to take off H₂O(g), in eV", "methods_and_checks": ["r²SCAN+rVV10. Each value is one local removal from the lowest structure that a search found, with ligands from within 5 Å. What stays behind was only relaxed, so a value is an upper bound, and can jump by several eV between members with the atom that was within reach and how well its hole heals. All the methods share those structures, so their agreement doesn't make such a jump a trend in etching. None has been checked against a measurement. RPBE, rev-vdW-DF2 and HSE06 are single points on the r²SCAN+rVV10 structures and lattice, and of those only rev-vdW-DF2 has dispersion. The cell keeps the untreated lattice, so a modified layer can be strained. Energies have no zero-point, thermal or spin–orbit terms, and none is a barrier."], "members": [{"member": "1.5 per nm², or 2/7 for each (1×1) cell of the unreconstructed face", "note": "Bonds cut: 1 Al–O. It had 2 of its 2 ligands already.", "r²SCAN+rVV10": 0.98, "RPBE": 0.5, "rev-vdW-DF2": 0.86, "HSE06": 0.75}, {"member": "2.9 per nm², or 4/7 for each (1×1) cell of the unreconstructed face", "note": "Bonds cut: 1 Al–O. It had 2 of its 2 ligands already.", "r²SCAN+rVV10": 1.2, "RPBE": 0.59, "rev-vdW-DF2": 1.04, "HSE06": 0.92}, {"member": "4.4 per nm², or 6/7 for each (1×1) cell of the unreconstructed face", "note": "Bonds cut: 1 Al–O. It had 2 of its 2 ligands already.", "r²SCAN+rVV10": 1.66, "RPBE": 1.0, "rev-vdW-DF2": 1.47, "HSE06": 1.37}, {"member": "5.8 per nm², or 8/7 for each (1×1) cell of the unreconstructed face", "note": "Bonds cut: 1 O–H. It had 2 of its 2 ligands already.", "r²SCAN+rVV10": 1.78, "RPBE": 1.31, "rev-vdW-DF2": 1.69, "HSE06": 1.54}], "agreement": {"margin": 0.03, "all methods": {"on_each_member's_sign": {"agree": 4, "disagree": 0}, "on_each_pair's_order": {"agree": 6, "disagree": 0}}, "RPBE against r²SCAN+rVV10": {"on_each_member's_sign": {"agree": 4, "disagree": 0}, "on_each_pair's_order": {"agree": 6, "disagree": 0}, "mean_difference": -0.555, "mean_absolute_difference_as_percent_of_the_mean_size": 39.5, "mean_absolute_difference_in_changes_between_members_as_percent_of_their_mean_size": 24.5}, "rev-vdW-DF2 against r²SCAN+rVV10": {"on_each_member's_sign": {"agree": 4, "disagree": 0}, "on_each_pair's_order": {"agree": 6, "disagree": 0}, "mean_difference": -0.14, "mean_absolute_difference_as_percent_of_the_mean_size": 10.0, "mean_absolute_difference_in_changes_between_members_as_percent_of_their_mean_size": 11.9}, "HSE06 against r²SCAN+rVV10": {"on_each_member's_sign": {"agree": 4, "disagree": 0}, "on_each_pair's_order": {"agree": 6, "disagree": 0}, "mean_difference": -0.26, "mean_absolute_difference_as_percent_of_the_mean_size": 18.5, "mean_absolute_difference_in_changes_between_members_as_percent_of_their_mean_size": 7.7}}}]}